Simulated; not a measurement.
{"formula": "Ra4NpN5", "space_group": "I4", "property": "Bader charges", "method": {"name": "r²SCAN, with Bader's analysis of the density", "program": "our DFT code", "known_error": "In our tests on over 100 crystals, our DFT code's and VASP's mean charges of an element differed by 0.01 e in the median, and by about 0.3 e at most, in perchlorates, where our DFT code's match a calculation with all the electrons."}, "notes": ["Sites are numbered by element in the order of the structure's list, and are given only where an element's atoms differ by 0.05 e or more.", "A Bader charge is not an oxidation state: in a salt it's usually smaller, and in an alloy it also counts how the atoms share the space.", "Our own script averages the atoms' charges, and gives any maximum of the density on a bond between two like atoms of a non-metal or metalloid to those atoms.", "The values leave out spin–orbit coupling.", "The remaining notes are on the crystal's structure and ground state.", "Nearly all the compounds of Ra from which the hull is built are copies of like elements' compounds, so a missing competing phase is likelier than usual.", "With spin–orbit coupling a gap in r²SCAN is usually too narrow, so it needn't be nearer the real one than the gap without."], "structure": {"cell": {"a": 8.754, "c": 5.716}, "sites": [["Ra", "8c", 0.1011, 0.2963, 0], ["Np", "2a", 0, 0, 0.4844], ["N", "2a", 0, 0, 0.1025], ["N", "8c", 0.0813, 0.2211, 0.5038]], "relaxed_in": "r²SCAN", "starting_structure": "a guess, made by putting other elements into another crystal's structure, with its cell estimated from like compounds, by learned potentials and a fit to DFT's volumes"}, "values": {"mean_charges_e": {"Ra": 1.39, "Np": 2.3, "N": -1.57}, "charges_of_unlike_sites_e": {"N1": -1.63, "N2": -1.55}, "mean_basin_volumes_Å3": {"Ra": 29.1, "Np": 16.2, "N": 17.3}}, "ground_state": {"method": "r²SCAN", "program": "our DFT code", "energy_above_hull_meV_per_atom": 36, "magnetic_order": "none"}, "notes_on_the_results": {"notes": ["The remaining notes are on the crystal's structure and ground state.", "At its size, the gap in r²SCAN is typically 20 to 40% too narrow, by our tests, and can be under half the real one."]}, "run_times": {"this_property": ["Our DFT code, r²SCAN single point with Bader charges (10 atoms, 180 k-points): 70 s on 4 vCPUs (Intel Xeon)."]}}